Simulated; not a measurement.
{"formula": "Ca4Rh7Sn6", "space_group": "Im-3m", "property": "Bader charges", "method": {"name": "r²SCAN, with Bader's analysis of the density", "program": "our DFT code", "known_error": "In our tests on over 100 crystals, our DFT code's and VASP's mean charges of an element differed by 0.01 e in the median, and by about 0.3 e at most, in perchlorates, where our DFT code's match a calculation with all the electrons."}, "notes": ["A Bader charge is not an oxidation state: in a salt it's usually smaller, and in an alloy it also counts how the atoms share the space.", "Our own script averages the atoms' charges, and gives any maximum of the density on a bond between two like atoms of a non-metal or metalloid to those atoms.", "Electrons between the atoms, as in an electride, count as an atom's unless the density has a maximum there.", "The values leave out spin–orbit coupling."], "values": {"mean_charges_e": {"Ca": 1.37, "Rh": -0.85, "Sn": 0.08}, "mean_basin_volumes_Å3": {"Ca": 12.7, "Rh": 21.6, "Sn": 22.4}}, "structure": {"cell": {"a": 8.76}, "sites": [["Ca", "8c", 0.25, 0.25, 0.25], ["Rh", "2a", 0, 0, 0], ["Rh", "12d", 0.25, 0, 0.5], ["Sn", "12e", 0.3197, 0, 0]], "relaxed_in": "r²SCAN", "starting_structure": "a guess, made by putting other elements into another crystal's structure, and relaxing or resizing it with learned potentials"}, "ground_state": {"method": "r²SCAN", "program": "our DFT code", "energy_above_hull_meV_per_atom": 0, "magnetic_order": "none"}, "run_times": {"this_property": ["Our DFT code, r²SCAN single point with Bader charges (17 atoms, 7×7×7 k-mesh): 39 s on 4 vCPUs (AMD EPYC)."]}}